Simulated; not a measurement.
{"series": "Pairs of Ti on a site of Zr with a defect on a site of Zr in monoclinic ZrO2, at the charge -1", "what_changes": "the partner", "about": "These values are gathered from the members' own records, and the series may have further members that aren't given here. A pair of members is compared in the methods that have both. The methods disagree on it if two put it in opposite orders, each by more than any stated margin, and it's otherwise too close to tell if one is within that margin. Signs are counted likewise. A percentage is null where the mean size is within the margin. Agreement between methods doesn't show that they're right.", "quantities": [{"quantity": "the relaxation volume with the Fermi level tied to the valence band's edge, in Å³", "methods_and_checks": ["Plane-wave PAW DFT, from supercells' stresses, with each method on its own lattice. Against measurements, and as a share of their mean size, HSE06 missed the volumes of 12 dopants in Si, Ge, GaAs and diamond by 20% on average, the pressure shifts of 16 levels in Si, Ge, GaAs and InP by 19%, and the traceless dipoles of 6 defects in Si and diamond by 26%, with every clear sign right. Most of those levels' shifts are largely the band's own. No other host was checked, and so no oxide or nitride."], "members": [{"member": "La on a site of Zr", "HSE06": 10.0, "DD-r²SCAN": 11.7, "r²SCAN": 11.6}, {"member": "Si on a site of Zr", "HSE06": -0.8, "DD-r²SCAN": 1.5, "r²SCAN": 1.2}, {"member": "Y on a site of Zr", "HSE06": 2.1, "DD-r²SCAN": 3.3, "r²SCAN": 2.9}], "agreement": {"margin": 0.7, "all methods": {"on_each_member's_sign": {"agree": 2, "disagree": 1}, "on_each_pair's_order": {"agree": 3, "disagree": 0}}, "DD-r²SCAN against HSE06": {"on_each_member's_sign": {"agree": 2, "disagree": 1}, "on_each_pair's_order": {"agree": 3, "disagree": 0}, "mean_difference": 1.73, "mean_absolute_difference_as_percent_of_the_mean_size": 40.3, "mean_absolute_difference_in_changes_between_members_as_percent_of_their_mean_size": 10.2}, "r²SCAN against HSE06": {"on_each_member's_sign": {"agree": 2, "disagree": 1}, "on_each_pair's_order": {"agree": 3, "disagree": 0}, "mean_difference": 1.47, "mean_absolute_difference_as_percent_of_the_mean_size": 34.1, "mean_absolute_difference_in_changes_between_members_as_percent_of_their_mean_size": 11.1}}}]}